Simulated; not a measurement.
{"material": "Ia-3 Sc₂O₃(100) on I4/mmm Ca₄P₂O(001)", "family": "junctions of semiconductors and insulators", "design": {"substrate": "Ca4P2O", "film": "Sc2O3", "fit": 1}, "method": "One abrupt interface between two stoichiometric slabs in vacuum, at 0 K, with the film strained to the substrate. Indices are on the axes of each space group's standard setting. Each crystal was relaxed beforehand in r²SCAN+rVV10 in VASP. The learned potential PET-MAD ranked its faces and endings, and with D3 chose the arrangement, and but for magnetic metals and some other magnets set the film's thinning and inner displacements and each slab's far face, which DFT holds as they are. r²SCAN+rVV10 in our DFT code (PAW, 480 eV, dipole correction) relaxed up to 6 Å on each side of the interface, and the same atoms of each slab alone, for up to three pairs of endings. The values are those of the pair with the highest work of separation less the cost of its two cuts, which is the potential's less what the bare slabs gain in DFT. Band edges are those of the unstrained bulk crystals in HSE06, plus any spin–orbit shift from r²SCAN in VASP, lined up by the atoms' potentials in each slab's middle, and followed to the interface along any field there.", "check_against_measurements": {"summary": "The valence offsets were compared with published measurements on 103 pairs, whatever face was measured, and the conduction offsets on 40, many of them derived from measured gaps. They were 0.91 and 0.93 eV off (root mean square). Half of the valence offsets were within 0.38 eV, but 19 missed by over 1 eV, and the worst by 3.9 eV. Sorted afterwards, those with a face that is said to be made neutral by a partly filled plane, or with a warning of a field, did no better than predicting no change, and those with a gap of over 6 eV were about 1.2 eV off. The work and the dipole are unchecked. About a fifth of the library was added after this comparison: most of its magnets, ordered alloys and semimetals, every crystal of over 24 atoms, and those with Pr, Nd or a noble gas.", "properties": {"valence offset": {"bar": "missed, with a mean error in a change of 0.92 eV, against a bar of 0.35 and 1.76 for predicting no change", "least_change_taken_as_resolved": "0.95 eV"}, "conduction offset": {"bar": "missed, with a mean error in a change of 0.70 eV, against a bar of 0.35 and 1.42 for predicting no change", "least_change_taken_as_resolved": "0.95 eV"}}}, "known_limit": "Our DFT code often warns that a k-mesh, which is shifted off Γ, lacks the crystal's symmetry. For 107 bulk crystals with that warning, the HSE06 gaps were within 0.1 eV of VASP's. Its effect on the slabs is untested.", "warnings": ["Only those faces of Sc₂O₃ that have small cells were tried, so it may have one of lower energy.", "Nothing tests how far the two crystals would react in time, or whether this interface could be grown. Other faces, endings or oxygen contents can give very different values."], "caution": "Some of these results are doubtful; see the notes after them.", "substrate": {"formula": "Ca4P2O", "space_group": "I4/mmm", "lattice_lengths_A": [4.483, 4.483, 15.008], "face": "(001)", "cells_in_the_ending": 1, "outer_planes_before_relaxing": "Ca, P at 0.6 Å, Ca₂O at 2.6 Å", "on_the_relaxed_bare_face": "each element's outermost atom lies at a depth of 0.0 Å for Ca, 0.4 Å for P and 2.5 Å for O", "hse06_gap_eV": 2.04, "r2scan_rvv10_gap_without_spin_orbit_coupling_eV": 1.58, "spin_orbit_coupling_included": false, "bare_ionisation_energy_eV": 3.95, "bare_electron_affinity_eV": 1.91}, "film": {"formula": "Sc2O3", "space_group": "Ia-3", "lattice_lengths_A": [9.841, 9.841, 9.841], "face": "(100)", "cells_in_the_ending": 1, "outer_planes_before_relaxing": "O, Sc₂ at 1.2 Å, Sc₂ at 1.5 Å, O₇ at 2.3 Å (the cut goes through a plane of O₈, and leaves it partly filled, with O)", "on_the_relaxed_bare_face": "each element's outermost atom lies at a depth of 0.0 Å for O and 1.2 Å for Sc", "note": "The lattice lengths are the unstrained crystal's, and the bare levels the strained film's.", "hse06_gap_eV": 5.69, "r2scan_rvv10_gap_without_spin_orbit_coupling_eV": 4.42, "spin_orbit_coupling_included": false, "bare_ionisation_energy_eV": 6.41, "bare_electron_affinity_eV": 0.73}, "fit": "1 cell of Sc₂O₃(100) on 5 of Ca₄P₂O(001), with [010] along [2-10], in 100.5 Å² and 265 atoms; the film is strained by +1.9% and +1.9% in the plane and −1.6% along its normal", "values": {"valence_offset_eV": -3.6, "conduction_offset_eV": 0.05, "work_of_separation_J_per_m2": 1.73, "shortest_distance_across_A": 2.2, "interface_dipole_eV": -1.13, "alignment": "between types I and II, as the two conduction edges are nearly level"}, "standard_errors": {}, "definitions": {"valence_offset_eV": "The film's valence edge less the substrate's.", "conduction_offset_eV": "The film's conduction edge less the substrate's.", "work_of_separation_J_per_m2": "The energy to part the interface into two relaxed slabs, with the film still strained.", "shortest_distance_across_A": "The shortest distance between an atom of the substrate and one of the film.", "interface_dipole_eV": "How far joining raises the film's levels against the substrate's, from where a common vacuum level puts them."}, "search": ["the learned potential PET-MAD, with D3's dispersion, relaxed 32 placings of 2 pairs of endings, and has a work of separation of 1.93 J/m² for this one", "Ca₄P₂O ends, before relaxing and in one cell of its face, in Ca, P at 0.6 Å, Ca₂O at 2.6 Å", "Sc₂O₃ ends, before relaxing and in one cell of its face, in O, Sc₂ at 1.2 Å, Sc₂ at 1.5 Å, O₇ at 2.3 Å (the cut goes through a plane of O₈, and leaves it partly filled, with O)"], "other_endings": ["in the same DFT with Sc₂O₃ ending in O₂, Sc₂ at 1.2 Å, Sc₂ at 1.5 Å, O₆ at 2.3 Å (the cut goes through a plane of O₈, and leaves it partly filled, with O₂), which ranks 0.20 J/m² behind: valence offset −3.83 eV, conduction offset −0.19 eV, dipole +0.17 eV and work of separation 1.42 J/m², with a bare ionisation energy of 7.95 eV for Sc₂O₃ and O–Ca nearest across (its joined cell's furthest atom, of O, moved 3.09 Å; less sure, for a rearranged joined cell and the start of a reaction or of mixing)"], "bonding": "shortest distance across 2.20 Å (O–Ca, the film's atom first); contacts within 1.17 times their covalent radii and 0.7 Å of both atoms' shortest: O–Ca 9.0 per nm² at 2.20–2.52 Å, Sc–P 5.0 per nm² at 2.57–2.89 Å, Sc–Ca 4.0 per nm² at 2.96–3.20 Å", "structure": {"cell_A": [[4.483, 8.966, 0.0], [-8.966, 4.483, 0.0], [0.0, 0.0, 56.0]], "symbols": "Ca P Ca Ca O P Ca Ca P Ca Ca O P Ca Ca P Ca Ca O P Ca Ca P Ca Ca O P Ca Ca P Ca Ca O P Ca Ca P Ca Ca O P Ca Ca P Ca Ca O P Ca Ca P Ca Ca O P Ca Ca P Ca Ca O P Ca Ca P Ca Ca O P Ca Ca P Ca Ca O P Ca Ca P Ca Ca O P Ca Ca P Ca Ca O P Ca Ca P Ca Ca O P Ca Ca P Ca Ca O P Ca O Sc Sc Sc Sc O O O O O O O O O O O Sc Sc Sc Sc Sc Sc Sc Sc O O O O O O O O O O O O Sc Sc Sc Sc Sc Sc Sc Sc O O O O O O O O O O O O Sc Sc Sc Sc Sc Sc Sc Sc O O O O O O O O O O O O Sc Sc Sc Sc Sc Sc Sc Sc O O O O O O O O O O O O Sc Sc Sc Sc Sc Sc Sc Sc O O O O O O O O O O O O Sc Sc Sc Sc Sc Sc Sc Sc O O O O O O O O O O O O Sc Sc Sc Sc Sc Sc Sc Sc O O O O O O O O O O O Sc Sc Sc Sc O", "substrate_atoms": 105, "positions_from_the_learned_potential_A": [[-4.48, 4.49, 7.12], [-2.25, 6.72, 7.57], [-2.24, 4.48, 9.63], [-4.49, 6.72, 9.63], [-4.48, 4.48, 9.59], [-2.24, 6.72, 11.69], [-0.0, 8.97, 12.25], [-2.24, 6.72, 14.55], [-4.48, 4.48, 15.11], [-4.48, 6.72, 17.15], [-2.24, 4.48, 17.15], [-2.24, 6.72, 17.15], [-4.48, 4.48, 19.19], [-2.24, 6.72, 19.75], [-4.48, 4.48, 22.05], [-2.24, 6.72, 22.61], [-2.16, 4.49, 24.59], [-4.5, 6.73, 24.65], [-4.46, 4.43, 24.53], [-2.29, 6.49, 26.76], [-0.33, 9.46, 28.16], [-4.48, 8.97, 7.12], [-2.25, 11.21, 7.57], [-2.24, 8.96, 9.63], [-4.49, 11.21, 9.63], [-4.48, 8.96, 9.59], [-2.24, 11.21, 11.69], [-4.48, 4.48, 12.25], [-2.24, 11.21, 14.55], [-4.48, 8.97, 15.11], [-4.48, 11.21, 17.15], [-2.24, 8.97, 17.15], [-2.24, 11.21, 17.15], [-4.48, 8.97, 19.19], [-2.24, 11.21, 19.75], [-4.48, 8.97, 22.05], [-2.24, 11.21, 22.61], [-2.27, 8.94, 24.78], [-4.5, 11.18, 24.73], [-4.48, 8.96, 24.42], [-2.28, 11.31, 26.78], [-4.46, 4.3, 26.83], [0.0, 0.01, 7.12], [-6.73, 6.72, 7.57], [-6.73, 4.48, 9.63], [-0.0, 2.24, 9.63], [4.48, 8.96, 9.59], [-6.72, 6.72, 11.69], [-4.48, 8.97, 12.25], [-6.72, 6.72, 14.55], [0.0, 0.0, 15.11], [0.0, 2.24, 17.15], [-6.72, 4.48, 17.15], [-6.72, 6.72, 17.15], [0.0, 0.0, 19.19], [-6.72, 6.72, 19.75], [-8.97, 4.48, 22.05], [-6.72, 6.72, 22.61], [-6.74, 4.47, 24.55], [0.06, 2.32, 24.58], [-0.05, 0.04, 24.61], [-6.65, 6.43, 26.73], [-3.84, 8.37, 28.39], [0.0, 4.49, 7.12], [2.24, 6.72, 7.57], [2.24, 4.48, 9.63], [-0.0, 6.72, 9.63], [-0.0, 4.48, 9.59], [2.24, 6.72, 11.69], [4.48, 8.97, 12.25], [2.24, 6.72, 14.55], [0.0, 4.48, 15.11], [0.0, 6.72, 17.15], [-6.72, 8.97, 17.15], [2.24, 6.72, 17.15], [0.0, 4.48, 19.19], [2.24, 6.72, 19.75], [0.0, 4.48, 22.05], [2.24, 6.72, 22.61], [-6.67, 8.94, 24.88], [0.03, 6.74, 24.73], [0.08, 4.52, 24.44], [2.33, 6.92, 26.8], [-0.15, 0.34, 26.93], [0.0, 8.97, 7.12], [-2.25, 2.24, 7.57], [2.24, 8.96, 9.63], [-0.0, 11.21, 9.63], [-0.0, 8.96, 9.59], [-2.24, 2.24, 11.69], [-0.0, 4.48, 12.25], [-2.24, 2.24, 14.55], [0.0, 8.97, 15.11], [-4.48, 2.24, 17.15], [2.24, 8.97, 17.15], [-2.24, 2.24, 17.15], [0.0, 8.97, 19.19], [-2.24, 2.24, 19.75], [0.0, 8.97, 22.05], [-2.24, 2.24, 22.61], [2.17, 8.97, 24.6], [-0.03, 11.14, 24.54], [-0.06, 8.94, 24.4], [-2.31, 2.32, 26.63], [0.28, 5.12, 27.97], [1.12, 4.5, 48.88], [-3.85, 8.22, 47.7], [0.76, 5.99, 47.72], [-0.65, 9.66, 47.36], [1.34, 3.08, 47.53], [-0.51, 7.56, 47.25], [-0.4, 2.31, 46.87], [-5.57, 8.35, 46.96], [-1.1, 11.51, 46.94], [-3.46, 6.61, 46.84], [2.23, 6.82, 46.77], [-3.98, 12.41, 46.75], [-6.81, 5.97, 46.46], [0.91, 9.97, 46.3], [0.85, 4.6, 46.23], [-2.55, 9.24, 46.67], [-6.24, 9.73, 45.48], [-8.57, 5.12, 45.79], [-4.23, 2.81, 45.47], [-1.86, 7.28, 45.56], [-2.89, 11.26, 45.74], [-0.73, 3.59, 45.39], [1.49, 8.2, 45.48], [-5.17, 6.53, 45.54], [3.06, 9.1, 44.62], [-4.78, 4.69, 44.66], [-4.41, 10.18, 44.65], [-1.2, 5.57, 44.69], [-1.1, 11.03, 44.26], [-0.37, 8.16, 44.36], [-6.06, 7.97, 44.27], [0.19, 2.33, 44.21], [-3.45, 7.08, 44.18], [-3.3, 12.68, 44.18], [1.96, 6.66, 44.08], [-2.47, 3.19, 44.32], [-2.98, 5.14, 43.51], [-5.1, 11.9, 43.48], [-1.49, 1.59, 43.14], [0.1, 6.43, 43.14], [-4.37, 8.67, 43.15], [-6.03, 3.86, 43.13], [-7.41, 7.38, 42.78], [-0.72, 9.62, 42.8], [-6.92, 5.43, 42.12], [-2.56, 8.86, 42.12], [1.17, 10.4, 42.12], [1.04, 4.86, 42.12], [-4.81, 10.46, 42.0], [3.42, 8.8, 42.0], [-4.29, 4.59, 42.0], [-1.59, 5.7, 42.0], [0.02, 7.93, 41.63], [-5.63, 7.83, 41.63], [-1.41, 11.32, 41.63], [-0.24, 2.46, 41.63], [-4.06, 2.9, 40.73], [-1.82, 7.39, 40.73], [-6.3, 9.63, 40.73], [-8.54, 5.15, 40.73], [-0.54, 4.34, 40.73], [-3.09, 10.43, 40.73], [-5.33, 5.95, 40.73], [1.7, 8.82, 40.73], [-3.65, 6.84, 39.83], [2.0, 6.94, 39.83], [-2.22, 3.45, 39.83], [-3.39, 12.31, 39.83], [1.17, 4.31, 39.46], [-7.05, 5.98, 39.46], [0.66, 10.18, 39.46], [-2.05, 9.07, 39.46], [3.29, 9.34, 39.34], [-1.07, 5.91, 39.34], [-4.81, 4.37, 39.34], [-4.68, 9.91, 39.34], [-5.18, 11.87, 38.66], [-2.94, 5.14, 38.66], [-3.74, 8.35, 38.31], [-6.62, 4.18, 38.31], [-2.14, 1.94, 38.31], [0.75, 6.11, 38.31], [-0.7, 9.63, 37.96], [-7.42, 7.39, 37.96], [-0.19, 7.67, 37.28], [-0.32, 2.13, 37.28], [-5.55, 8.16, 37.28], [-1.2, 11.58, 37.28], [-2.57, 3.73, 37.16], [-3.31, 6.55, 37.16], [2.44, 6.83, 37.16], [-3.83, 12.42, 37.16], [-6.7, 5.69, 36.79], [1.09, 10.07, 36.79], [0.83, 4.6, 36.79], [-2.48, 9.19, 36.79], [-6.3, 9.63, 35.89], [-8.54, 5.14, 35.89], [-4.06, 2.9, 35.89], [-1.82, 7.39, 35.89], [-2.78, 11.06, 35.89], [-0.85, 3.71, 35.89], [1.39, 8.19, 35.89], [-5.02, 6.58, 35.89], [3.07, 9.08, 34.99], [-4.73, 4.7, 34.99], [-4.46, 10.17, 34.99], [-1.15, 5.59, 34.99], [-1.07, 11.04, 34.62], [-0.32, 8.22, 34.62], [-6.07, 7.94, 34.62], [0.2, 2.35, 34.62], [-3.44, 7.1, 34.5], [-3.31, 12.64, 34.5], [1.92, 6.62, 34.5], [-2.44, 3.19, 34.5], [-2.93, 5.14, 33.82], [-5.16, 11.89, 33.85], [-1.5, 1.63, 33.49], [0.08, 6.43, 33.49], [-4.32, 8.67, 33.54], [-5.97, 3.87, 33.5], [-7.43, 7.4, 33.17], [-0.71, 9.63, 33.16], [-6.9, 5.49, 32.59], [-2.54, 8.85, 32.43], [1.13, 10.4, 32.48], [1.05, 4.85, 32.32], [-4.72, 10.48, 32.37], [3.43, 8.81, 32.29], [-4.33, 4.57, 32.27], [-1.6, 5.75, 32.36], [0.04, 7.95, 31.98], [-5.59, 7.88, 32.01], [-1.43, 11.31, 31.92], [-0.27, 2.42, 31.97], [-4.1, 2.82, 31.04], [-1.74, 7.44, 31.03], [-6.16, 9.75, 31.26], [-8.44, 5.16, 31.12], [-0.56, 4.33, 31.07], [-3.01, 10.35, 30.97], [-5.3, 6.06, 31.21], [1.67, 8.79, 31.17], [-3.64, 6.76, 30.14], [2.17, 6.99, 30.33], [-2.38, 3.66, 30.38], [-3.4, 12.2, 30.09], [-6.86, 5.8, 30.02], [1.05, 10.18, 29.8], [-1.97, 9.07, 29.72], [-0.72, 0.39, 29.27], [-0.97, 5.97, 29.75], [-4.68, 4.14, 29.21], [-4.77, 9.83, 29.75], [-5.29, 11.68, 29.12], [-2.8, 5.28, 29.2], [-6.62, 4.26, 28.86], [-1.61, 2.2, 29.11], [-0.03, 3.44, 29.32]], "relaxed_positions_A": [[-4.48, 4.49, 7.12], [-2.25, 6.72, 7.57], [-2.24, 4.48, 9.63], [-4.49, 6.72, 9.63], [-4.48, 4.48, 9.59], [-2.24, 6.72, 11.69], [0.0, 8.97, 12.25], [-2.24, 6.72, 14.55], [-4.48, 4.48, 15.11], [-4.48, 6.72, 17.15], [-2.24, 4.48, 17.15], [-2.24, 6.72, 17.15], [-4.48, 4.48, 19.19], [-2.24, 6.72, 19.75], [-4.48, 4.48, 22.05], [-2.24, 6.72, 22.61], [-2.17, 4.49, 24.57], [-4.5, 6.73, 24.63], [-4.46, 4.44, 24.53], [-2.3, 6.48, 26.77], [-0.3, 9.52, 28.13], [-4.48, 8.97, 7.12], [-2.25, 11.21, 7.57], [-2.24, 8.96, 9.63], [-4.49, 11.21, 9.63], [-4.48, 8.96, 9.59], [-2.24, 11.21, 11.69], [-4.48, 4.48, 12.25], [-2.24, 11.21, 14.55], [-4.48, 8.97, 15.11], [-4.48, 11.21, 17.15], [-2.24, 8.97, 17.15], [-2.24, 11.21, 17.15], [-4.48, 8.97, 19.19], [-2.24, 11.21, 19.75], [-4.48, 8.97, 22.05], [-2.24, 11.21, 22.61], [-2.27, 8.93, 24.74], [-4.5, 11.18, 24.71], [-4.48, 8.96, 24.43], [-2.3, 11.34, 26.82], [-4.43, 4.32, 26.81], [0.0, 0.01, 7.12], [-6.73, 6.72, 7.57], [-6.73, 4.48, 9.63], [-0.0, 2.24, 9.63], [4.48, 8.96, 9.59], [-6.72, 6.72, 11.69], [-4.48, 8.97, 12.25], [-6.72, 6.72, 14.55], [0.0, 0.0, 15.11], [0.0, 2.24, 17.15], [-6.72, 4.48, 17.15], [-6.72, 6.72, 17.15], [0.0, 0.0, 19.19], [-6.72, 6.72, 19.75], [-8.97, 4.48, 22.05], [-6.72, 6.72, 22.61], [-6.75, 4.46, 24.53], [0.05, 2.31, 24.56], [-0.05, 0.03, 24.61], [-6.65, 6.36, 26.74], [-3.76, 8.44, 28.36], [0.0, 4.49, 7.12], [2.24, 6.72, 7.57], [2.24, 4.48, 9.63], [-0.0, 6.72, 9.63], [-0.0, 4.48, 9.59], [2.24, 6.72, 11.69], [4.48, 8.97, 12.25], [2.24, 6.72, 14.55], [0.0, 4.48, 15.11], [0.0, 6.72, 17.15], [-6.72, 8.97, 17.15], [2.24, 6.72, 17.15], [0.0, 4.48, 19.19], [2.24, 6.72, 19.75], [0.0, 4.48, 22.05], [2.24, 6.72, 22.61], [-6.68, 8.95, 24.86], [0.02, 6.74, 24.69], [0.08, 4.51, 24.45], [2.34, 6.93, 26.8], [-0.19, 0.32, 26.89], [0.0, 8.97, 7.12], [-2.25, 2.24, 7.57], [2.24, 8.96, 9.63], [-0.0, 11.21, 9.63], [-0.0, 8.96, 9.59], [-2.24, 2.24, 11.69], [0.0, 4.48, 12.25], [-2.24, 2.24, 14.55], [0.0, 8.97, 15.11], [-4.48, 2.24, 17.15], [2.24, 8.97, 17.15], [-2.24, 2.24, 17.15], [0.0, 8.97, 19.19], [-2.24, 2.24, 19.75], [0.0, 8.97, 22.05], [-2.24, 2.24, 22.61], [2.17, 8.96, 24.57], [-0.03, 11.14, 24.51], [-0.06, 8.94, 24.4], [-2.35, 2.29, 26.62], [0.27, 5.21, 27.97], [1.15, 4.52, 48.89], [-3.83, 8.24, 47.71], [0.78, 6.0, 47.73], [-0.62, 9.68, 47.37], [1.36, 3.09, 47.54], [-0.49, 7.58, 47.26], [-0.38, 2.33, 46.88], [-5.54, 8.36, 46.97], [-1.08, 11.53, 46.95], [-3.43, 6.62, 46.85], [2.25, 6.84, 46.78], [-3.96, 12.43, 46.75], [-6.79, 5.98, 46.47], [0.93, 9.99, 46.31], [0.87, 4.62, 46.23], [-2.52, 9.26, 46.68], [-6.22, 9.75, 45.48], [-8.55, 5.13, 45.8], [-4.21, 2.82, 45.47], [-1.83, 7.29, 45.57], [-2.87, 11.27, 45.75], [-0.71, 3.61, 45.4], [1.52, 8.22, 45.49], [-5.15, 6.54, 45.55], [3.08, 9.12, 44.63], [-4.75, 4.7, 44.67], [-4.39, 10.2, 44.65], [-1.18, 5.59, 44.69], [-1.07, 11.05, 44.26], [-0.35, 8.18, 44.36], [-6.04, 7.99, 44.28], [0.22, 2.35, 44.22], [-3.42, 7.09, 44.19], [-3.28, 12.7, 44.18], [1.98, 6.67, 44.09], [-2.45, 3.2, 44.33], [-2.95, 5.16, 43.51], [-5.07, 11.92, 43.49], [-1.47, 1.61, 43.14], [0.12, 6.45, 43.14], [-4.35, 8.69, 43.16], [-6.01, 3.88, 43.14], [-7.38, 7.4, 42.78], [-0.69, 9.63, 42.81], [-6.9, 5.45, 42.13], [-2.54, 8.87, 42.13], [1.2, 10.41, 42.13], [1.07, 4.87, 42.13], [-4.78, 10.47, 42.01], [3.44, 8.81, 42.01], [-4.26, 4.61, 42.01], [-1.56, 5.71, 42.01], [0.04, 7.95, 41.64], [-5.61, 7.84, 41.63], [-1.39, 11.34, 41.64], [-0.22, 2.48, 41.64], [-4.03, 2.92, 40.74], [-1.79, 7.4, 40.74], [-6.28, 9.64, 40.74], [-8.52, 5.16, 40.74], [-0.52, 4.36, 40.74], [-3.07, 10.45, 40.74], [-5.31, 5.97, 40.74], [1.73, 8.84, 40.74], [-3.63, 6.86, 39.84], [2.02, 6.96, 39.84], [-2.2, 3.46, 39.84], [-3.37, 12.33, 39.84], [1.2, 4.33, 39.47], [-7.03, 5.99, 39.47], [0.68, 10.2, 39.46], [-2.02, 9.09, 39.47], [3.31, 9.36, 39.35], [-1.05, 5.93, 39.35], [-4.78, 4.39, 39.35], [-4.66, 9.93, 39.35], [-5.15, 11.89, 38.67], [-2.91, 5.16, 38.67], [-3.71, 8.36, 38.32], [-6.6, 4.2, 38.32], [-2.11, 1.96, 38.32], [0.77, 6.12, 38.32], [-0.67, 9.64, 37.96], [-7.4, 7.4, 37.97], [-0.17, 7.69, 37.29], [-0.3, 2.15, 37.28], [-5.53, 8.17, 37.29], [-1.17, 11.6, 37.29], [-2.54, 3.75, 37.17], [-3.29, 6.57, 37.17], [2.46, 6.85, 37.17], [-3.81, 12.44, 37.17], [-6.68, 5.71, 36.8], [1.12, 10.09, 36.79], [0.85, 4.62, 36.8], [-2.46, 9.2, 36.8], [-6.28, 9.64, 35.9], [-8.52, 5.16, 35.9], [-4.03, 2.92, 35.9], [-1.79, 7.4, 35.9], [-2.76, 11.08, 35.89], [-0.83, 3.72, 35.9], [1.41, 8.21, 35.89], [-5.0, 6.6, 35.9], [3.09, 9.1, 34.99], [-4.7, 4.72, 35.0], [-4.44, 10.19, 35.0], [-1.12, 5.6, 35.0], [-1.04, 11.05, 34.63], [-0.3, 8.23, 34.63], [-6.05, 7.95, 34.62], [0.22, 2.37, 34.62], [-3.41, 7.12, 34.51], [-3.29, 12.66, 34.51], [1.94, 6.63, 34.51], [-2.41, 3.21, 34.5], [-2.91, 5.16, 33.8], [-5.14, 11.91, 33.85], [-1.48, 1.64, 33.47], [0.11, 6.45, 33.47], [-4.3, 8.69, 33.51], [-5.94, 3.88, 33.48], [-7.41, 7.4, 33.15], [-0.68, 9.66, 33.15], [-6.89, 5.49, 32.57], [-2.52, 8.88, 32.44], [1.16, 10.43, 32.47], [1.07, 4.86, 32.33], [-4.72, 10.49, 32.38], [3.44, 8.82, 32.31], [-4.3, 4.59, 32.29], [-1.57, 5.78, 32.37], [0.08, 7.98, 31.98], [-5.57, 7.87, 32.01], [-1.41, 11.34, 31.94], [-0.25, 2.43, 31.97], [-4.08, 2.86, 31.02], [-1.73, 7.48, 31.01], [-6.14, 9.75, 31.23], [-8.43, 5.14, 31.1], [-0.55, 4.35, 31.05], [-2.99, 10.38, 30.96], [-5.28, 6.05, 31.15], [1.71, 8.82, 31.13], [-3.6, 6.82, 30.16], [2.2, 6.99, 30.35], [-2.37, 3.69, 30.38], [-3.39, 12.24, 30.1], [-6.89, 5.85, 30.02], [1.04, 10.23, 29.8], [-1.93, 9.11, 29.73], [-0.78, 0.4, 29.34], [-0.96, 6.01, 29.77], [-4.7, 4.25, 29.31], [-4.74, 9.84, 29.75], [-5.28, 11.69, 29.1], [-2.79, 5.34, 29.19], [-6.62, 4.34, 28.81], [-1.61, 2.23, 29.08], [-0.04, 3.49, 29.29]], "largest_force_eV_per_A": 0.05}, "notes_on_the_results": {"warnings": ["Sc₂O₃'s bare levels, and so the dipole, are those of its partly filled plane, and may be far from a real surface's. So may the line-up, where the crystals hardly bond.", "The joined cell has rearranged, moving an atom of Ca in Ca₄P₂O by 1.4 Å and an atom of O in Sc₂O₃ by 3.1 Å, and another search could end elsewhere.", "The crystals have begun to react or mix, and the values include that. These atoms have lost at least half of their shortest bonds to their own crystal, and are bonded to the other: 3 Ca of Ca₄P₂O (from O to O)."]}, "run_times": ["structure search with the learned potential PET-MAD and D3 (265 atoms): 884 s on 16 vCPUs (AMD EPYC).", "r²SCAN+rVV10 potentials and edges of a bulk crystal in our DFT code, 2 runs (7 to 40 atoms): 5 to 10 s each on 16 vCPUs (AMD EPYC, Intel Xeon).", "HSE06 band edges of a bulk crystal in our DFT code (7 atoms): 6 s on 16 vCPUs (AMD EPYC).", "HSE06 band edges of a bulk crystal in our DFT code (40 atoms): 41 s on 60 vCPUs (AMD EPYC).", "r²SCAN+rVV10 relaxation of a slab in our DFT code, 5 runs (105 to 265 atoms): 58 to 1,818 s each on 16 vCPUs (AMD EPYC, Intel Xeon).", "r²SCAN+rVV10 single point of a slab in our DFT code, 5 runs (105 to 265 atoms): 65 to 535 s each on 16 vCPUs (AMD EPYC, Intel Xeon)."]}